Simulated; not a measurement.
{"title": "Ordered monolayers of R–Si(OH)₃ (R = 11-hydroxyundecyl) on 4H-SiC(0001), with one OH on each top Si atom", "method": "Plane-wave PAW DFT in VASP 6.6.1, at 0 K with no vibrations. rev-vdW-DF2 relaxed the structures, and r²SCAN+rVV10, optB88-vdW and BEEF-vdW are single points on those. The three vdW-DFs use VASP's recommended PAW datasets at 500 eV, and r²SCAN+rVV10 harder ones at 600 eV. The single points have real-space projectors, a dipole correction and on a metal a finer mesh of k-points than the relaxations. Smearing is Gaussian, of 0.15 eV on a metal and otherwise 0.03, and energies are extrapolated to none. At each density, rigid molecules with extended chains were packed from random starts, the learned potential PET-MAD-S with D3 relaxed and varied the best of those, and DFT relaxed the lowest few. The free molecule is the lowest of up to four conformers, with its chain extended.", "known_errors": "This kind of calculation missed our marks against measured monolayers, each of which was compared at its measured density, or else at the one with the lowest energy per molecule. For 33 layers the change of work function was off by 0.5 to 0.6 eV (69 to 87%, by the functional), mostly too negative, which is about as poor as guessing one value. Only 8 of those were measured from a clean face, and there rev-vdW-DF2 was off by 0.4 eV (56%). The tilts of 22 were off by 23° (109%), mostly too large. The thicknesses of 13 were off by 18%, and the densities of 18 by 19%, both mostly too small. The energies are unchecked. A second, harder search of 55 random layers found a packing over 0.1 eV lower for 3 of them, by up to 0.3 eV (16%). It moved their changes of work function, which depend strongly on the packing, by about 0.14 eV (12%) on average, and by up to 1.6 eV. Finer k-points moved 16 layers' energies by at most 0.02 eV (0.3% on average). The layer is a perfect crystal with at most three molecules in its cell, on a flat face. So small a cell can space the heads unevenly, which overstates a layer's crowding. A real layer has disordered chains, domains and pinholes, and may rebuild the face, as thiolates do on Cu, Ag and Au by binding adatoms. The search started from the stated form of the head, with acidic protons free to move, so another form may be lower. No barrier to forming the layer, or to its falling apart, was calculated. The energies leave out the entropy that a gas loses on binding, and any solvent, so they don't by themselves say which density forms. Its silanols aren't condensed with each other, as a real silane layer's partly are.", "face": {"name": "4H-SiC(0001), with one OH on each top Si atom", "made": "The slab was cut from the bulk crystal, with 4 bilayers and an H-capped back. The lowest bilayer and its H are held. The best arrangements from annealing with the learned potential PET-MAD-S were at most 0.01 eV lower in DFT. It keeps the lattice constants of r²SCAN+rVV10, and was relaxed again in each layer's own cell.", "reference": "In some cells the clean face takes another form, which in rev-vdW-DF2 lowers its energy by 0.17 eV per nm², and changes its work function by +0.25 eV. The energies and changes of work function all count from that form, whose gain per area and vacuum level are from runs in one such cell.", "caveat": "The full, ordered layer is an idealised ending. It ends on a hexagonally stacked bilayer, which is one of this polytype's two sorts of terrace."}, "molecule": {"formula": "C₁₁H₂₆O₄Si", "smiles": "O[Si](O)(O)CCCCCCCCCCCO", "R": "11-hydroxyundecyl"}, "equation": "O–H* + R–Si(OH)₃ → O–Si(OH)₂R* + H₂O", "notation": "* marks what is on the face, and a negative energy is downhill from the clean face and the gas. A tilt is from the face's normal, and the thickness runs from the clean face's highest atom to each molecule's highest, both other than H, and is averaged over the cell's molecules. The change of work function is that of the vacuum level over the face, against that under the slab. It leaves out band bending.", "layers": [{"molecules_per_nm²": 4.88, "area_per_molecule_Å²": 20.5, "molecules_in_the_cell": 2, "k_points": "2×3", "energy_of_the_equation_per_molecule_eV": {"rev-vdW-DF2": -0.72, "r²SCAN+rVV10": -0.75, "optB88-vdW": -1.18, "BEEF-vdW": -0.07}, "energy_per_area_in_rev-vdW-DF2_eV_per_nm²": -3.5, "change_of_work_function_eV": {"rev-vdW-DF2": 1.43, "r²SCAN+rVV10": 1.46, "optB88-vdW": 1.44, "BEEF-vdW": 1.43}, "tilt_of_each_tail_degrees": [24, 17], "thickness_Å": 16.0, "gauche_bonds_within_the_cell's_tails": 0, "each_molecule's_bonds_to_the_face_Å": ["Si–O 1.68", "Si–O 1.66"], "packings_relaxed_with_the_potential": 80, "DFT's_other_packings_above_it_eV_per_molecule": [0.07, 0.08]}, {"molecules_per_nm²": 4.07, "area_per_molecule_Å²": 24.6, "molecules_in_the_cell": 1, "k_points": "4×4", "energy_of_the_equation_per_molecule_eV": {"rev-vdW-DF2": -1.3, "r²SCAN+rVV10": -1.39, "optB88-vdW": -1.81, "BEEF-vdW": -0.69}, "energy_per_area_in_rev-vdW-DF2_eV_per_nm²": -5.3, "change_of_work_function_eV": {"rev-vdW-DF2": 0.45, "r²SCAN+rVV10": 0.47, "optB88-vdW": 0.46, "BEEF-vdW": 0.46}, "tilt_of_each_tail_degrees": [44], "thickness_Å": 13.0, "gauche_bonds_within_the_cell's_tails": 0, "each_molecule's_bonds_to_the_face_Å": ["Si–O 1.66"], "packings_relaxed_with_the_potential": 80, "DFT's_other_packings_above_it_eV_per_molecule": [0.07, 0.09]}, {"molecules_per_nm²": 3.49, "area_per_molecule_Å²": 28.7, "molecules_in_the_cell": 2, "k_points": "2×3", "energy_of_the_equation_per_molecule_eV": {"rev-vdW-DF2": -1.26, "r²SCAN+rVV10": -1.33, "optB88-vdW": -1.75, "BEEF-vdW": -0.74}, "energy_per_area_in_rev-vdW-DF2_eV_per_nm²": -4.4, "change_of_work_function_eV": {"rev-vdW-DF2": 1.1, "r²SCAN+rVV10": 1.11, "optB88-vdW": 1.11, "BEEF-vdW": 1.1}, "tilt_of_each_tail_degrees": [49, 51], "thickness_Å": 11.9, "gauche_bonds_within_the_cell's_tails": 0, "each_molecule's_bonds_to_the_face_Å": ["Si–O 1.67", "Si–O 1.66"], "packings_relaxed_with_the_potential": 80, "DFT's_other_packings_above_it_eV_per_molecule": [0.01, 0.07]}], "between_the_densities": {"molecules_per_nm²_with_the_lowest_energy_per_molecule": {"rev-vdW-DF2": 4.07, "r²SCAN+rVV10": 4.07, "optB88-vdW": 4.07, "BEEF-vdW": 3.49}, "one_density_is_within_0.05_eV_of_the_lowest_in_every_method": true, "energy_of_each_added_molecule_eV": {"from 3.49 to 4.07 per nm²": {"rev-vdW-DF2": -1.5, "r²SCAN+rVV10": -1.8, "optB88-vdW": -2.1, "BEEF-vdW": -0.4}, "from 4.07 to 4.88 per nm²": {"rev-vdW-DF2": 2.2, "r²SCAN+rVV10": 2.5, "optB88-vdW": 1.9, "BEEF-vdW": 3.0}}, "note": "An added molecule's energy is a small difference between two layers, which magnifies their errors several times."}, "structure_of_one_layer": {"molecules_per_nm²": 4.07, "cell_Å": [[-2.663, -4.612, 0.0], [2.663, -4.612, 0.0], [0.0, 0.0, 48.0]], "atoms_Å": ["C 0.00 -6.15 2.10 held", "H 0.00 -6.15 1.00 held", "Si 0.89 -4.61 2.73 held", "C 0.89 -4.61 4.63", "Si -0.00 -6.15 5.26", "C -0.00 -6.15 7.15", "Si -0.89 -1.53 7.78", "C -0.89 -1.52 9.67", "Si 0.01 -6.15 10.29", "O 0.20 -6.13 11.93", "H -0.36 -6.67 12.56", "C 0.00 -3.08 2.10 held", "H 0.00 -3.07 1.00 held", "Si 0.89 -1.54 2.73 held", "C 0.89 -1.54 4.62", "Si 0.00 -3.08 5.26", "C 0.00 -3.08 7.15", "Si -0.89 -7.69 7.80", "C -0.89 -7.70 9.72", "Si -0.02 -3.07 10.28", "O -0.10 -2.97 11.95", "H -0.85 -2.38 12.24", "C 0.00 -0.00 2.10 held", "H 0.00 0.00 1.00 held", "Si -1.78 -3.08 2.73 held", "C -1.77 -3.07 4.62", "Si 0.00 0.00 5.26", "C -2.66 -4.61 7.15", "Si -0.89 -4.61 7.79", "C -0.89 -4.61 9.69", "Si -2.65 -4.63 10.35", "O -2.57 -4.69 11.99", "Si 2.53 -4.51 13.63", "O 1.69 -5.79 14.24", "O 1.72 -3.06 13.76", "C 4.03 -4.45 14.71", "C 3.78 -3.78 16.07", "C 5.09 -3.50 16.80", "C 4.94 -2.61 18.04", "C 6.28 -2.25 18.68", "C 6.16 -1.30 19.86", "C 7.51 -0.94 20.48", "C 7.41 0.04 21.65", "C 8.76 0.39 22.27", "C 8.65 1.39 23.42", "C 10.00 1.75 24.02", "O 9.93 2.80 25.00", "H 0.72 -5.80 14.13", "H 0.90 -3.04 13.17", "H 4.33 -5.50 14.87", "H 4.85 -3.93 14.20", "H 3.25 -2.82 15.93", "H 3.11 -4.41 16.69", "H 5.78 -3.00 16.10", "H 5.58 -4.45 17.08", "H 4.42 -1.68 17.74", "H 4.28 -3.10 18.78", "H 6.79 -3.18 19.00", "H 6.94 -1.80 17.91", "H 5.50 -1.74 20.63", "H 5.66 -0.37 19.53", "H 8.01 -1.87 20.82", "H 8.17 -0.52 19.70", "H 6.91 0.96 21.30", "H 6.75 -0.38 22.43", "H 9.43 0.79 21.49", "H 9.24 -0.54 22.64", "H 8.17 2.32 23.06", "H 7.99 0.97 24.21", "H 10.47 0.84 24.46", "H 10.68 2.13 23.24", "H 9.26 2.54 25.66"]}, "run_times": ["rev-vdW-DF2 relaxation of a molecule in VASP, with the learned potential PET-MAD-S choosing the steps, 3 runs (42 atoms): 649 to 907 s each on 32 vCPUs (AMD EPYC).", "single points of a molecule in VASP, in rev-vdW-DF2, optB88-vdW, BEEF-vdW (42 atoms): 498 s on 32 vCPUs (AMD EPYC).", "single points of a molecule in VASP, in r²SCAN+rVV10 (42 atoms): 522 s on 32 vCPUs (AMD EPYC).", "rev-vdW-DF2 relaxation of a molecule in VASP, with the learned potential PET-MAD-S choosing the steps (3 atoms): 206 s on 8 vCPUs (AMD EPYC).", "single points of a molecule in VASP, in rev-vdW-DF2, optB88-vdW, BEEF-vdW (3 atoms): 410 s on 8 vCPUs (AMD EPYC).", "single points of a molecule in VASP, in r²SCAN+rVV10 (3 atoms): 295 s on 8 vCPUs (AMD EPYC).", "search over packings with the learned potential PET-MAD-S and D3, 2 runs (133 to 155 atoms): 636 to 1,438 s each on 32 vCPUs (AMD EPYC, Intel Xeon).", "rev-vdW-DF2 relaxation in VASP, with the learned potential PET-MAD-S choosing the steps, 13 runs (55 to 155 atoms): 254 to 1,448 s each on 32 vCPUs (AMD EPYC, Intel Xeon).", "single points in VASP, in rev-vdW-DF2, optB88-vdW, BEEF-vdW, 5 runs (55 to 155 atoms): 317 to 949 s each on 32 vCPUs (AMD EPYC, Intel Xeon).", "single points in VASP, in r²SCAN+rVV10, 6 runs (33 to 155 atoms): 300 to 877 s each on 32 vCPUs (AMD EPYC, Intel Xeon).", "single points in VASP, in rev-vdW-DF2, with spin, 3 runs (72 to 155 atoms): 346 to 601 s each on 32 vCPUs (AMD EPYC, Intel Xeon).", "search over packings with the learned potential PET-MAD-S and D3 (72 atoms): 431 s on 16 vCPUs (AMD EPYC).", "rev-vdW-DF2 relaxation in VASP, with the learned potential PET-MAD-S choosing the steps, 2 runs (33 atoms): 391 to 638 s each on 16 vCPUs (AMD EPYC).", "single points in VASP, in rev-vdW-DF2, optB88-vdW, BEEF-vdW (33 atoms): 451 s on 16 vCPUs (AMD EPYC)."]}